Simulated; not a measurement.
{"formula": "Ca4P2Te", "space_group": "I-42d", "property": "infrared spectrum", "method": {"name": "r²SCAN+rVV10, from the harmonic vibrations at Γ and the Born charges, with the response to a field in r²SCAN", "program": "dft", "known_error": "In our tests of r²SCAN on 200 measured infrared and Raman lines of 41 crystals, half of the frequencies were within 1.6% and nine in ten within 7%, soft ones worst, but no intensity was compared with a measurement."}, "notes": ["By symmetry, the optical modes are 4A1 + 5B1, seen in Raman spectra alone; 5B2 + 10E, seen in both Raman and infrared spectra; and 5A2, seen in neither.", "Only a few kinds of bond are examined in naming a mode's motion, so it may also stretch others.", "The lines are at their harmonic, transverse frequencies. Stability away from Γ wasn't calculated. Intensities are areas, averaged over directions and for a mole of the formula as it's written. A relative one has the largest as 100, and is null where symmetry forbids the line. Brackets give the direction of the field that is absorbed. Only the main shares of the kinetic energy are given.", "The values leave out spin–orbit coupling.", "The remaining notes are on the crystal's structure and ground state.", "The gap in r²SCAN+rVV10 is typically 20 to 30% too narrow, by our tests."], "values": {"infrared_active_lines": 15, "strongest_line_cm-1": 264, "its_intensity_km_per_mol": 1108, "total_intensity_km_per_mol": 3706, "highest_polar_longitudinal_frequency_cm-1": 337, "lines": [{"frequency_cm-1": 81, "symmetry": "E (⊥ c)", "relative_intensity": 0, "raman_active": true, "kinetic_energy": "Te 68%, Ca 28%"}, {"frequency_cm-1": 88, "symmetry": "B2 (∥ c)", "relative_intensity": 3, "raman_active": true, "kinetic_energy": "Ca 93%"}, {"frequency_cm-1": 92, "symmetry": "B1", "relative_intensity": null, "raman_active": true, "kinetic_energy": "Te 96%"}, {"frequency_cm-1": 93, "symmetry": "E (⊥ c)", "relative_intensity": 3, "raman_active": true, "kinetic_energy": "Ca 73%, Te 20%"}, {"frequency_cm-1": 106, "symmetry": "A2", "relative_intensity": null, "raman_active": false, "kinetic_energy": "Ca 90%"}, {"frequency_cm-1": 113, "symmetry": "B2 (∥ c)", "relative_intensity": 8, "raman_active": true, "kinetic_energy": "Te 60%, Ca 27%"}, {"frequency_cm-1": 120, "symmetry": "E (⊥ c)", "relative_intensity": 2, "raman_active": true, "kinetic_energy": "Ca 77%, Te 16%"}, {"frequency_cm-1": 137, "symmetry": "A1", "relative_intensity": null, "raman_active": true, "kinetic_energy": "Ca 66%, P 34%", "motion": "stretches Ca–P"}, {"frequency_cm-1": 141, "symmetry": "E (⊥ c)", "relative_intensity": 62, "raman_active": true, "kinetic_energy": "P 51%, Ca 48%", "motion": "stretches Ca–P"}, {"frequency_cm-1": 152, "symmetry": "A1", "relative_intensity": null, "raman_active": true, "kinetic_energy": "P 57%, Ca 43%", "motion": "stretches Ca–P"}, {"frequency_cm-1": 164, "symmetry": "A2", "relative_intensity": null, "raman_active": false, "kinetic_energy": "Ca 92%"}, {"frequency_cm-1": 169, "symmetry": "E (⊥ c)", "relative_intensity": 11, "raman_active": true, "kinetic_energy": "Ca 64%, Te 34%"}, {"frequency_cm-1": 173, "symmetry": "B1", "relative_intensity": null, "raman_active": true, "kinetic_energy": "Ca 86%", "motion": "stretches Ca–P"}, {"frequency_cm-1": 177, "symmetry": "B1", "relative_intensity": null, "raman_active": true, "kinetic_energy": "P 63%, Ca 36%", "motion": "stretches Ca–P"}, {"frequency_cm-1": 186, "symmetry": "E (⊥ c)", "relative_intensity": 21, "raman_active": true, "kinetic_energy": "Ca 75%, Te 21%"}, {"frequency_cm-1": 188, "symmetry": "B2 (∥ c)", "relative_intensity": 4, "raman_active": true, "kinetic_energy": "Ca 93%"}, {"frequency_cm-1": 195, "symmetry": "E (⊥ c)", "relative_intensity": 54, "raman_active": true, "kinetic_energy": "Ca 67%, P 33%"}, {"frequency_cm-1": 202, "symmetry": "B1", "relative_intensity": null, "raman_active": true, "kinetic_energy": "Ca 82%, P 18%"}, {"frequency_cm-1": 216, "symmetry": "A1", "relative_intensity": null, "raman_active": true, "kinetic_energy": "Ca 93%"}, {"frequency_cm-1": 222, "symmetry": "E (⊥ c)", "relative_intensity": 53, "raman_active": true, "kinetic_energy": "P 87%", "motion": "stretches Ca–P"}, {"frequency_cm-1": 223, "symmetry": "B2 (∥ c)", "relative_intensity": 0, "raman_active": true, "kinetic_energy": "P 85%", "motion": "stretches Ca–P"}, {"frequency_cm-1": 225, "symmetry": "A2", "relative_intensity": null, "raman_active": false, "kinetic_energy": "P 75%, Ca 25%"}, {"frequency_cm-1": 232, "symmetry": "E (⊥ c)", "relative_intensity": 7, "raman_active": true, "kinetic_energy": "Ca 98%"}, {"frequency_cm-1": 233, "symmetry": "A2", "relative_intensity": null, "raman_active": false, "kinetic_energy": "Ca 74%, P 26%", "motion": "stretches Ca–P"}, {"frequency_cm-1": 238, "symmetry": "A1", "relative_intensity": null, "raman_active": true, "kinetic_energy": "Ca 98%"}, {"frequency_cm-1": 246, "symmetry": "B1", "relative_intensity": null, "raman_active": true, "kinetic_energy": "Ca 94%"}, {"frequency_cm-1": 264, "symmetry": "B2 (∥ c)", "relative_intensity": 100, "raman_active": true, "kinetic_energy": "P 72%, Ca 28%", "motion": "stretches Ca–P"}, {"frequency_cm-1": 277, "symmetry": "E (⊥ c)", "relative_intensity": 5, "raman_active": true, "kinetic_energy": "P 85%", "motion": "stretches Ca–P"}, {"frequency_cm-1": 281, "symmetry": "A2", "relative_intensity": null, "raman_active": false, "kinetic_energy": "P 81%, Ca 19%", "motion": "stretches Ca–P"}]}, "structure": {"cell": {"a": 8.96, "c": 8.887}, "sites": [["Ca", "16e", 0.0725, 0.1725, 0.3199], ["P", "8d", 0.3721, 0.25, 0.125], ["Te", "4a", 0, 0, 0]], "relaxed_in": "r²SCAN+rVV10", "starting_structure": "a guess, made by putting other elements into another crystal's structure, and relaxing or resizing it with learned potentials"}, "ground_state": {"method": "r²SCAN+rVV10", "program": "dft", "energy_above_hull_meV_per_atom": 0, "magnetic_order": "none"}, "notes_on_the_results": {"notes": ["The Born charges, as means over directions and each element's atoms, are 2.25 for Ca, −3.32 for P and −2.37 for Te."]}, "run_times": {"this_property": ["r²SCAN+rVV10 finite-difference Γ-point phonons with their ground state (14 atoms, 45 k-points): 60 s on 16 vCPUs (AMD EPYC).", "r²SCAN DFPT permittivity and Born charges with their ground state (14 atoms, 45 k-points, further k-points of its own for the field's response): 17 s on 16 vCPUs (AMD EPYC).", "Together these used 21 vCPU-minutes."]}}